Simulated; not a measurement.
{"formula": "Fr4NaCd3F12", "space_group": "Im-3m", "property": "band gap", "method": {"name": "HSE06, without phonons or spin–orbit coupling", "program": "dft", "known_error": "In our tests HSE06 and r²SCAN disagreed on which magnets are half-metals, as on Co₂MnSi and Co₂FeSi, and we have no test of one spin's gap against measurement."}, "notes": ["HSE06 exaggerates a metal's splitting of the spins, and can make a half-metal of one that really has no such gap, or no moments.", "The calculation keeps the crystal's symmetry, so it could miss a gap that needs orbitals or charges to order, or atoms to pair.", "The remaining notes are on the crystal's structure and ground state.", "Nearly all the compounds of Fr from which the hull is built are copies of like elements' compounds, so a missing competing phase is likelier than usual.", "Without a U, r²SCAN can turn an insulating oxide or halide with moments into a metal.", "r²SCAN can give a metal moments that are too large, or that the real one lacks, and can choose the wrong order."], "caution": "The crystal's structure or ground state is in some doubt; see the notes after the results.", "structure": {"cell": {"a": 9.032}, "sites": [["Fr", "8c", 0.25, 0.25, 0.25], ["Na", "2a", 0, 0, 0], ["Cd", "6b", 0, 0.5, 0.5], ["F", "12d", 0.25, 0, 0.5], ["F", "12e", 0.2632, 0, 0]], "relaxed_in": "r²SCAN", "starting_structure": "a guess, made by putting other elements into another crystal's structure, with its cell estimated from like compounds, by learned potentials and a fit to DFT's volumes"}, "values": {"band_gap_eV": 0.0, "gap_of_one_spin_eV": 6.47}, "ground_state": {"method": "r²SCAN", "program": "dft", "energy_above_hull_meV_per_atom": 0, "band_gap_eV": 0.0, "band_gap_with_spin_orbit_eV": 0.0, "magnetic_order": "ferromagnetic", "kind_of_order_is_decided_in_this_method": false}, "notes_on_the_results": {"notes": ["It is a half-metal in HSE06: the majority spin has a gap of 6.47 eV, with the Fermi level about 0.6 eV above the gap's lower edge.", "In r²SCAN it is a half-metal too.", "The remaining notes are on the crystal's structure and ground state.", "The ground state's Fermi level lies about 0.1 eV below a gap of about 4.8 eV, with 1 hole between them for every 20 atoms. A functional without exact exchange, or a high symmetry, can spread out a carrier that the real crystal traps."]}, "run_times": {"this_property": ["HSE06 single point with band energies (20 atoms, 3×3×3 k-mesh, bands at 3 k-points, spin-polarised): 41 s on 32 vCPUs (Intel Xeon)."]}}